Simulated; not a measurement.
{"series": "Adsorption of the compounds MCp2 on W(110), with half a layer of O in threefold hollows (2×1)", "what_changes": "the central atom M", "about": "These values are gathered from the members' own records, and the series may have further members that aren't given here. A pair of members is compared in the methods that have both. The methods disagree on it if two put it in opposite orders, each by more than any stated margin, and it's otherwise too close to tell if one is within that margin. Signs are counted likewise. A percentage is null where the mean size is within the margin. Agreement between methods doesn't show that they're right.", "quantities": [{"quantity": "adsorption energy, in eV", "methods_and_checks": ["Plane-wave PAW DFT, with one adsorbate in a periodic slab's cell. A learned potential proposed the poses, r²SCAN+rVV10 relaxed the best, and the other functionals took its lowest structure, which they relaxed again on metals and left as it was elsewhere, so another form may be lower in them. Each value is for the lowest structure found in which the adsorbate stays whole, counted from the clean slab and the free adsorbate, and is negative for binding. A member that reacted in every start, or in effect in its lowest structure, is missing. Reactions weren't searched for and no barrier was calculated, so a member with no remark on a lower product may be only metastable too. Members can also differ in their cell, as each one's coverage shows, and unlike surfaces in their slab's thickness and in how fully they're ended."], "members": [{"member": "MgCp2", "note": "0.9 per nm²; Mg bonded to the surface's O at 2.06 Å, with 4 Mg–C bonds much stretched; its class is unchecked against measurements; its own record has a doubt", "r²SCAN+rVV10": -1.65, "rev-vdW-DF2": -1.43, "vdW-DF2": -0.99}, {"member": "CoCp2", "note": "0.9 per nm²; no bond to the surface; its class is unchecked against measurements", "r²SCAN+rVV10": -1.33, "rev-vdW-DF2": -1.36, "vdW-DF2": -1.06}, {"member": "RuCp2", "note": "0.9 per nm²; no bond to the surface; its class is unchecked against measurements", "r²SCAN+rVV10": -0.76, "rev-vdW-DF2": -0.6, "vdW-DF2": -0.55}], "agreement": {"margin": 0.05, "all methods": {"on_each_member's_sign": {"agree": 3, "disagree": 0}, "on_each_pair's_order": {"agree": 2, "disagree": 1}}, "rev-vdW-DF2 against r²SCAN+rVV10": {"on_each_member's_sign": {"agree": 3, "disagree": 0}, "on_each_pair's_order": {"agree": 3, "disagree": 0}, "mean_difference": 0.117, "mean_absolute_difference_as_percent_of_the_mean_size": 11.0, "mean_absolute_difference_in_changes_between_members_as_percent_of_their_mean_size": 28.1}, "vdW-DF2 against r²SCAN+rVV10": {"on_each_member's_sign": {"agree": 3, "disagree": 0}, "on_each_pair's_order": {"agree": 2, "disagree": 1}, "mean_difference": 0.38, "mean_absolute_difference_as_percent_of_the_mean_size": 30.5, "mean_absolute_difference_in_changes_between_members_as_percent_of_their_mean_size": 50.6}}}]}